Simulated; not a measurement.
{"formula": "Mg5Pt6Au", "space_group": "Immm", "property": "orbital make-up of the electronic states", "method": {"name": "r²SCAN, with Löwdin's projections of the states", "program": "our DFT code", "known_error": "In our tests on 61 crystals, our DFT code and VASP agreed within 0.05 eV on a centre and 1 point on a share nine times in ten, but another choice of orbitals often changes a share by 10 to 60% of itself, and typically moves a centre by 0.1 eV, or by 0.3 for an early metal's d and 0.7 for a metal's p."}, "notes": ["Our DFT code projects the states on free atoms' orbitals, made orthogonal by Löwdin's method, and our own script averages over energy, so counts and shares are approximate.", "A shell's centre is the mean energy of the middle 80% of its filled states, over all its element's atoms, and its marks are the means around their 10% and 90% points. Its count includes its share of the bonds, so a formally empty shell has one too.", "Energies are from the Fermi level, and states are counted down to −12 eV. A shell may have gaps between its marks, so its centre is a mean and needn't be a level. Weight in a distant band can pull a mark far out, and the centre too.", "Densities of states are of both spins, and are converged to about 5%, except beside narrow peaks and in dips. Those at the Fermi level are averaged over about 0.1 eV, so beside a steep edge they take in its tail.", "These states are calculated without spin–orbit coupling, which would split Au 5d and Pt 5d."], "caution": "Some of these results are doubtful; see the notes after them.", "values": {"filled_shells": {"Pt 5d": {"electrons_per_atom": 9.3, "centre_eV": -3.05, "lower_mark_eV": -5.0, "upper_mark_eV": -1.4}, "Au 5d": {"electrons_per_atom": 9.7, "centre_eV": -4.7, "lower_mark_eV": -6.0, "upper_mark_eV": -2.0}}, "states_at_the_fermi_level_per_eV_per_atom": 0.26, "mean_states_per_eV_per_atom_in_ranges_from_the_fermi_level": {"−1.5 to 0 eV": 0.53, "−0.3 to 0 eV": 0.26, "0 to 0.3 eV": 0.26, "0 to 1.5 eV": 0.24}, "shares_at_the_fermi_level_percent": {"Pt 5d": 42, "Au 5d": 3, "the rest": 55}, "states_at_the_fermi_level_per_eV_per_atom_of_its_element": {"Pt 5d": 0.22, "Au 5d": 0.11}}, "structure": {"cell": {"a": 4.116, "b": 7.365, "c": 12.345}, "sites": [["Mg", "2a", 0, 0, 0], ["Mg", "4i", 0, 0, 0.3432], ["Mg", "4j", 0.5, 0, 0.1709], ["Pt", "4h", 0, 0.2664, 0.5], ["Pt", "8l", 0, 0.2418, 0.1686], ["Au", "2d", 0.5, 0, 0.5]], "relaxed_in": "r²SCAN", "starting_structure": "a guess, made by putting other elements into another crystal's structure, and relaxing or resizing it with learned potentials"}, "ground_state": {"method": "r²SCAN", "program": "our DFT code", "energy_above_hull_meV_per_atom": 10, "magnetic_order": "none"}, "notes_on_the_results": {"notes": ["Within 1.5 eV of the Fermi level the density of states, per eV and atom and averaged over about 0.1 eV, is highest (1.14) at the lower end of that range. Within 1.5 eV of the Fermi level it is lowest (0.20) at +0.80 eV.", "The rest of the states lies in shells that aren't named, such as most elements' outer s, or in no orbital, as between the atoms. At the Fermi level it is so large that the named shells are a poor description. Most metals' empty p shells aren't projected on, so their neighbours' counts and shares take in part of that weight."]}, "run_times": {"this_property": ["Our DFT code, r²SCAN single point with density of states (12 atoms, 9×9×9 k-mesh, 17×17×17 k-mesh for the density of states): 67 s on 16 vCPUs (AMD EPYC)."]}}